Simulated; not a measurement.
{"series": "Thermal ALD on Ni₂Al₃(10-11) from NiCp2", "what_changes": "the co-reactant", "about": "These values are gathered from the members' own records, and the series may have further members that aren't given here. A pair of members is compared in the methods that have both. The methods disagree on it if two put it in opposite orders, each by more than any stated margin, and it's otherwise too close to tell if one is within that margin. Signs are counted likewise. A percentage is null where the mean size is within the margin. Agreement between methods doesn't show that they're right.", "quantities": [{"quantity": "the width of the film's window of self-limited growth up to 400 °C, in K (25 for each temperature in it)", "methods_and_checks": ["Our own mean-field simulations of thermal ALD on one face of the film, every 25 °C from 50 to 650 °C, with rate constants from plane-wave DFT: rev-vdW-DF2's structures and vibrations, and each functional's single points. Doses are 10 Pa of the precursor for 2 s and 100 Pa of each co-reactant for 10 s. optB88-vdW is close kin to rev-vdW-DF2, and RPBE has no dispersion, which can give a molecule a false barrier to landing. The model has only the film's own surface and buries free carbon only where a quantity says so, so it can miss the decomposition that ends a real window. It assumes that by-products never return, so that an uphill cycle can run, that a dose of Si or B limits itself, and that just one layer of a compound film can react in a cycle, and mixes freely. It also assumes that H and a co-reactant's own species don't crowd the precursor's, though in DFT's layers they do. Many windows rest on that, so a note gives rev-vdW-DF2's value with shared crowding where it differs. Each cycle has its own list of steps, whose choice can change a carbon-bearing precursor's growth hundreds of times, and decide whether there is any. A full layer can jam, since a step's products need their whole size in it, which can give a false lack of growth. Growth can be very sensitive to those sizes: making one residue 7% smaller cut one cycle's a hundredfold, and giving fragments that differ only in H their own sizes, in place of one, moved some onsets by over 200 K, in several functionals alike. Growth counts as the film's where it's near its composition, the precursor doesn't go on depositing with its residues, and no one foreign solid stays favoured, with over one atom a nm² of its foreign elements on the face, through all the doses (in unlimited growth, the precursor's) of the last cycle, or of most of the last ones where they swing. One usually is after some dose, so a real film may be impure. Growth doesn't count as self-limited where a longer dose of the precursor, or of a co-reactant with Al or Zn, was found to raise the deposit steeply, to several layers. All four functionals put every checked deposition from a halide, a carbonyl or RuO4 too far uphill, by about half of its enthalpy's mean size, so a lack of growth, or etching, may be false even where they agree. This model missed our pass mark against published processes (70% of each outcome right, and temperatures within 50 K, better than guessing their median and 75% in order). So did an earlier version, whose cases guided its changes. It ran at its own doses, on flat faces, and is fitted to no case, but wasn't built blind to any. Growth counted, self-limited or not, at any temperature that the paper tried, unless one foreign solid stayed favoured. The figures are rev-vdW-DF2's. Its new cases are too few for a pass. Of 6 processes that grew the metal, it grew it in 3, but all of those are just old cases with one more dose. In 6 that grew an oxide or a nitride, it grew no metal, but nothing else either. For 7 precursors, its temperatures of decomposition were a mean 219 K from the published ones (42% of the absolute temperature; +162 K with its sign), or 120 K (23%; +40 K) if their carbon can become graphite, against 85 K for guessing their median. Many of the published ones are only upper bounds, and one is disputed. On the old cases, which are no test of the changes, it grew the metal in 19 of the 24 that did (RPBE in 4, and rev-vdW-DF2 in 2 if every adsorbate crowds every other), and wrongly in 3 of the 11 that didn't. It was off by 78 K (16%; +58 K) in 18 lowest reported temperatures of growth, against 47 K for guessing, and by 267 K (50%; +255 K) in 8 of decomposition, or 126 K (24%; +37 K) with graphite, against 86 K. Temperatures outside 50 to 650 °C count as those ends, and without graphite 9 of the 15 precursors didn't decompose below 650 °C. Most of the processes that grew the metal burn the ligands of Ru, Rh or Ir, and none confirms the model's growth from a chloride, or of a silicide or an aluminide. The model also missed our pass mark on published processes for Co, Cu, Ni, Pt, W and four nitrides, with no silicide or aluminide among them. They were listed beforehand, but the model was then changed after runs on closely related cycles, and a few weren't calculated. In rev-vdW-DF2 it grew the metal in 13 of 15 that did (7 if every adsorbate crowds every other, and 4 in RPBE), though two of those were only a Cu precursor's own decomposition. The count stayed at 13 until more of nitrogen's steps were added, which made it 14, but that came after these results had been seen, so the gain is no test. It grew the metal in just 2 of 12 more that had been set aside as poorer tests. It grew a conducting nitride in 2 of 10 that did, and only from 450 °C. Of 28 that gave an oxide, another nitride or nothing, it wrongly grew the conductor in 11 (4 with that crowding), and nothing in 14. With O₂ or O₃ as the only co-reactant, all 12 processes of Co, Cu, Ni and W really gave oxides, but it gave the metal in 7. It was off by a mean 122 K (23% of the absolute temperature; +89 K with its sign) in 11 lowest reported temperatures of growth, most of all on the nitrides, against 79 K for guessing their median. In 11 temperatures of decomposition, many only bounds and none on Cu or Ni, it was off by 264 K (51%; +264 K), or 135 K (26%; +84 K) with graphite, against 66 K. Those figures count as 650 °C the 2 that didn't grow below that, and the 7 that didn't decompose (1 with graphite)."], "members": [{"member": "Al(C2H5)3", "note": "The precursor's carbon has no sink in the model's main runs, so any that stays shuts the face, and limits the growth by assumption. A lack of deposition by the precursor alone, or a window's upper end, is therefore no sign that it's stable. In the other limit, if its carbon can also become graphite with no barrier, which may be too easy, the precursor alone first goes on depositing at 450 °C in rev-vdW-DF2. Only bare C atoms and chains become graphite, so any other fragments can jam the face, and delay that by over 100 K. ", "rev-vdW-DF2": 0.0, "r²SCAN+rVV10": 0.0, "optB88-vdW": 0.0, "RPBE": 0.0}, {"member": "Al(CH3)2Cl and then H2", "note": "The precursor's carbon has no sink in the model's main runs, so any that stays shuts the face, and limits the growth by assumption. A lack of deposition by the precursor alone, or a window's upper end, is therefore no sign that it's stable. In the other limit, if its carbon can also become graphite with no barrier, which may be too easy, the precursor alone first goes on depositing at 450 °C in rev-vdW-DF2. Only bare C atoms and chains become graphite, so any other fragments can jam the face, and delay that by over 100 K.", "rev-vdW-DF2": 0.0, "r²SCAN+rVV10": 0.0, "optB88-vdW": 0.0, "RPBE": 0.0}, {"member": "Al(CH3)3", "note": "The precursor's carbon has no sink in the model's main runs, so any that stays shuts the face, and limits the growth by assumption. A lack of deposition by the precursor alone, or a window's upper end, is therefore no sign that it's stable. In the other limit, if its carbon can also become graphite with no barrier, which may be too easy, the precursor alone first goes on depositing at 450 °C in rev-vdW-DF2. Only bare C atoms and chains become graphite, so any other fragments can jam the face, and delay that by over 100 K. In rev-vdW-DF2 at 125 to 150 °C a dose converts or removes nearly all of the main solid in the one layer within reach, so with a deeper reach it might go on.", "rev-vdW-DF2": 0.0, "r²SCAN+rVV10": 0.0, "optB88-vdW": 0.0, "RPBE": 0.0}, {"member": "Al(CH3)3 and then H2", "note": "The precursor's carbon has no sink in the model's main runs, so any that stays shuts the face, and limits the growth by assumption. A lack of deposition by the precursor alone, or a window's upper end, is therefore no sign that it's stable. In the other limit, if its carbon can also become graphite with no barrier, which may be too easy, the precursor alone first goes on depositing at 450 °C in rev-vdW-DF2. Only bare C atoms and chains become graphite, so any other fragments can jam the face, and delay that by over 100 K. In rev-vdW-DF2 at 100 to 150 °C a dose converts or removes nearly all of the main solid in the one layer within reach, so with a deeper reach it might go on.", "rev-vdW-DF2": 0.0, "r²SCAN+rVV10": 0.0, "optB88-vdW": 0.0, "RPBE": 0.0}, {"member": "Al(CH3CH(CH2)CH3)3", "note": "The precursor's carbon has no sink in the model's main runs, so any that stays shuts the face, and limits the growth by assumption. A lack of deposition by the precursor alone, or a window's upper end, is therefore no sign that it's stable. In the other limit, if its carbon can also become graphite with no barrier, which may be too easy, the precursor alone first goes on depositing at 450 °C in rev-vdW-DF2. Only bare C atoms and chains become graphite, so any other fragments can jam the face, and delay that by over 100 K.", "rev-vdW-DF2": 0.0, "r²SCAN+rVV10": 0.0, "optB88-vdW": 0.0, "RPBE": 0.0}, {"member": "Al(N(CH3)2)3 and then H2", "note": "The precursor's carbon has no sink in the model's main runs, so any that stays shuts the face, and limits the growth by assumption. A lack of deposition by the precursor alone, or a window's upper end, is therefore no sign that it's stable. In the other limit, if its carbon can also become graphite with no barrier, which may be too easy, the precursor alone first goes on depositing at 450 °C in rev-vdW-DF2. Only bare C atoms and chains become graphite, so any other fragments can jam the face, and delay that by over 100 K. Near or below the simulated amounts of N*, DFT's layers rebuild the face or react, so their saturation is unsure, and a real face may go on reacting.", "rev-vdW-DF2": 0.0, "r²SCAN+rVV10": 0.0, "optB88-vdW": 0.0, "RPBE": 0.0}, {"member": "AlCl3 and then H2", "note": "The precursor's carbon has no sink in the model's main runs, so any that stays shuts the face, and limits the growth by assumption. A lack of deposition by the precursor alone, or a window's upper end, is therefore no sign that it's stable. In the other limit, if its carbon can also become graphite with no barrier, which may be too easy, the precursor alone first goes on depositing at 450 °C in rev-vdW-DF2. Only bare C atoms and chains become graphite, so any other fragments can jam the face, and delay that by over 100 K.", "rev-vdW-DF2": 0.0, "r²SCAN+rVV10": 0.0, "optB88-vdW": 0.0, "RPBE": 0.0}, {"member": "AlH(CH3)2", "note": "The precursor's carbon has no sink in the model's main runs, so any that stays shuts the face, and limits the growth by assumption. A lack of deposition by the precursor alone, or a window's upper end, is therefore no sign that it's stable. In the other limit, if its carbon can also become graphite with no barrier, which may be too easy, the precursor alone first goes on depositing at 450 °C in rev-vdW-DF2. Only bare C atoms and chains become graphite, so any other fragments can jam the face, and delay that by over 100 K.", "rev-vdW-DF2": 0.0, "r²SCAN+rVV10": 0.0, "optB88-vdW": 0.0, "RPBE": 0.0}, {"member": "AlH3(N(CH3)3)", "note": "The precursor's carbon has no sink in the model's main runs, so any that stays shuts the face, and limits the growth by assumption. A lack of deposition by the precursor alone, or a window's upper end, is therefore no sign that it's stable. In the other limit, if its carbon can also become graphite with no barrier, which may be too easy, the precursor alone first goes on depositing at 450 °C in rev-vdW-DF2. Only bare C atoms and chains become graphite, so any other fragments can jam the face, and delay that by over 100 K. No calculated solid limits how fast AlH3 can leave, so that volatility is assumed.", "rev-vdW-DF2": 0.0, "r²SCAN+rVV10": 0.0, "optB88-vdW": 0.0, "RPBE": 0.0}, {"member": "AlI3 and then H2", "note": "The precursor's carbon has no sink in the model's main runs, so any that stays shuts the face, and limits the growth by assumption. A lack of deposition by the precursor alone, or a window's upper end, is therefore no sign that it's stable. In the other limit, if its carbon can also become graphite with no barrier, which may be too easy, the precursor alone first goes on depositing at 450 °C in rev-vdW-DF2. Only bare C atoms and chains become graphite, so any other fragments can jam the face, and delay that by over 100 K.", "rev-vdW-DF2": 0.0, "r²SCAN+rVV10": 0.0, "optB88-vdW": 0.0, "RPBE": 0.0}], "agreement": {"margin": 25.0, "all methods but RPBE": {"on_each_member's_sign": {"agree": 0, "disagree": 0, "too_close_to_tell": 10}, "on_each_pair's_order": {"agree": 0, "disagree": 0, "too_close_to_tell": 45}}, "all methods": {"on_each_member's_sign": {"agree": 0, "disagree": 0, "too_close_to_tell": 10}, "on_each_pair's_order": {"agree": 0, "disagree": 0, "too_close_to_tell": 45}}, "r²SCAN+rVV10 against rev-vdW-DF2": {"on_each_member's_sign": {"agree": 0, "disagree": 0, "too_close_to_tell": 10}, "on_each_pair's_order": {"agree": 0, "disagree": 0, "too_close_to_tell": 45}, "mean_difference": 0.0, "mean_absolute_difference_as_percent_of_the_mean_size": null, "mean_absolute_difference_in_changes_between_members_as_percent_of_their_mean_size": null}, "optB88-vdW against rev-vdW-DF2": {"on_each_member's_sign": {"agree": 0, "disagree": 0, "too_close_to_tell": 10}, "on_each_pair's_order": {"agree": 0, "disagree": 0, "too_close_to_tell": 45}, "mean_difference": 0.0, "mean_absolute_difference_as_percent_of_the_mean_size": null, "mean_absolute_difference_in_changes_between_members_as_percent_of_their_mean_size": null}, "RPBE against rev-vdW-DF2": {"on_each_member's_sign": {"agree": 0, "disagree": 0, "too_close_to_tell": 10}, "on_each_pair's_order": {"agree": 0, "disagree": 0, "too_close_to_tell": 45}, "mean_difference": 0.0, "mean_absolute_difference_as_percent_of_the_mean_size": null, "mean_absolute_difference_in_changes_between_members_as_percent_of_their_mean_size": null}}}]}